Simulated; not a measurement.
{"series": "Pairs of C on a site of O with a defect between the sites in β-Ga2O3, at the charge -1", "what_changes": "the partner", "about": "These values are gathered from the members' own records, and the series may have further members that aren't given here. A pair of members is compared in the methods that have both. The methods disagree on it if two put it in opposite orders, each by more than any stated margin, and it's otherwise too close to tell if one is within that margin. Signs are counted likewise. A percentage is null where the mean size is within the margin. Agreement between methods doesn't show that they're right.", "quantities": [{"quantity": "the relaxation volume with the Fermi level tied to the valence band's edge, in Å³", "methods_and_checks": ["Plane-wave PAW DFT, from supercells' stresses, with each method on its own lattice. Against measurements, and as a share of their mean size, HSE06 missed the volumes of 12 dopants in Si, Ge, GaAs and diamond by 20% on average, the pressure shifts of 16 levels in Si, Ge, GaAs and InP by 19%, and the traceless dipoles of 6 defects in Si and diamond by 26%, with every clear sign right. Most of those levels' shifts are largely the band's own. No other host was checked, and so no oxide or nitride."], "members": [{"member": "an interstitial H", "HSE06": 8.4, "DD-r²SCAN": 8.2, "r²SCAN": 8.6}, {"member": "an interstitial Li", "HSE06": 14.7, "DD-r²SCAN": 14.3, "r²SCAN": 15.0}], "agreement": {"margin": 0.7, "all methods": {"on_each_member's_sign": {"agree": 2, "disagree": 0}, "on_each_pair's_order": {"agree": 1, "disagree": 0}}, "DD-r²SCAN against HSE06": {"on_each_member's_sign": {"agree": 2, "disagree": 0}, "on_each_pair's_order": {"agree": 1, "disagree": 0}, "mean_difference": -0.3, "mean_absolute_difference_as_percent_of_the_mean_size": 2.6, "mean_absolute_difference_in_changes_between_members_as_percent_of_their_mean_size": 3.2}, "r²SCAN against HSE06": {"on_each_member's_sign": {"agree": 2, "disagree": 0}, "on_each_pair's_order": {"agree": 1, "disagree": 0}, "mean_difference": 0.25, "mean_absolute_difference_as_percent_of_the_mean_size": 2.2, "mean_absolute_difference_in_changes_between_members_as_percent_of_their_mean_size": 1.6}}}]}